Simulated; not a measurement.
{"series": "Diffusion of N along the Σ13 (510)[001] symmetric tilt boundary of metals", "what_changes": "the host", "about": "These values are gathered from the members' own records, and the series may have further members that aren't given here. A pair of members is compared in the methods that have both. The methods disagree on it if two put it in opposite orders, each by more than any stated margin, and it's otherwise too close to tell if one is within that margin. Signs are counted likewise. A percentage is null where the mean size is within the margin. Agreement between methods doesn't show that they're right.", "quantities": [{"quantity": "activation energy in the easiest direction, in eV", "methods_and_checks": ["r²SCAN forms and saddles in the DFT code, from a learned potential's search, with the other methods as single points on those structures, scaled to their own lattices. They're at 0 K, with one defect in a small periodic cell. Each activation energy counts from the lowest state in its own cell, so a boundary that binds the mover can have a higher one than the crystal and still carry more. H, B, C, N and O were made to travel only as interstitials. This sort missed its lab check, of activation energies in metals. Differences between guests in one metal were off by 0.41 eV, or 148% of their measured size. Differences between metals' self-diffusion were off by 0.50 eV, or 54% of their measured size. Most guests' measurements are of the triple product, which includes segregation, and were compared with the route's top over the guest in the perfect crystal. The median of three of our higher-energy boundaries stood for a polycrystal. Each was taken in its easiest direction, though a real polycrystal needs the harder ones too."], "members": [{"member": "Cu (fcc)", "r²SCAN": 0.52, "PBEsol": 0.49, "RPBE": 0.43}, {"member": "Mo (bcc)", "r²SCAN": 0.76, "PBEsol": 0.79, "RPBE": 0.69}, {"member": "W (bcc)", "r²SCAN": 0.87, "PBEsol": 0.82, "RPBE": 0.8}], "agreement": {"margin": 0.05, "all methods": {"on_each_member's_sign": {"agree": 3, "disagree": 0}, "on_each_pair's_order": {"agree": 2, "disagree": 0, "too_close_to_tell": 1}}, "PBEsol against r²SCAN": {"on_each_member's_sign": {"agree": 3, "disagree": 0}, "on_each_pair's_order": {"agree": 2, "disagree": 0, "too_close_to_tell": 1}, "mean_difference": -0.0167, "mean_absolute_difference_as_percent_of_the_mean_size": 5.1, "mean_absolute_difference_in_changes_between_members_as_percent_of_their_mean_size": 22.9}, "RPBE against r²SCAN": {"on_each_member's_sign": {"agree": 3, "disagree": 0}, "on_each_pair's_order": {"agree": 3, "disagree": 0}, "mean_difference": -0.0767, "mean_absolute_difference_as_percent_of_the_mean_size": 10.7, "mean_absolute_difference_in_changes_between_members_as_percent_of_their_mean_size": 5.7}}}, {"quantity": "segregation energy of the lowest state, in eV (negative where it's bound)", "methods_and_checks": ["r²SCAN forms and saddles in the DFT code, from a learned potential's search, with the other methods as single points on those structures, scaled to their own lattices. They're at 0 K, with one defect in a small periodic cell. Each activation energy counts from the lowest state in its own cell, so a boundary that binds the mover can have a higher one than the crystal and still carry more. H, B, C, N and O were made to travel only as interstitials. This sort missed its lab check, of activation energies in metals. Differences between guests in one metal were off by 0.41 eV, or 148% of their measured size. Differences between metals' self-diffusion were off by 0.50 eV, or 54% of their measured size. Most guests' measurements are of the triple product, which includes segregation, and were compared with the route's top over the guest in the perfect crystal. The median of three of our higher-energy boundaries stood for a polycrystal. Each was taken in its easiest direction, though a real polycrystal needs the harder ones too."], "members": [{"member": "Cu (fcc)", "r²SCAN": -1.08, "PBEsol": -1.03, "RPBE": -0.84}, {"member": "Mo (bcc)", "r²SCAN": -1.93, "PBEsol": -1.93, "RPBE": -1.79}, {"member": "W (bcc)", "r²SCAN": -2.71, "PBEsol": -2.56, "RPBE": -2.51}], "agreement": {"margin": 0.05, "all methods": {"on_each_member's_sign": {"agree": 3, "disagree": 0}, "on_each_pair's_order": {"agree": 3, "disagree": 0}}, "PBEsol against r²SCAN": {"on_each_member's_sign": {"agree": 3, "disagree": 0}, "on_each_pair's_order": {"agree": 3, "disagree": 0}, "mean_difference": 0.0667, "mean_absolute_difference_as_percent_of_the_mean_size": 3.5, "mean_absolute_difference_in_changes_between_members_as_percent_of_their_mean_size": 9.2}, "RPBE against r²SCAN": {"on_each_member's_sign": {"agree": 3, "disagree": 0}, "on_each_pair's_order": {"agree": 3, "disagree": 0}, "mean_difference": 0.193, "mean_absolute_difference_as_percent_of_the_mean_size": 10.1, "mean_absolute_difference_in_changes_between_members_as_percent_of_their_mean_size": 6.1}}}, {"quantity": "activation energy in the easiest direction less the perfect crystal's, in eV", "methods_and_checks": ["r²SCAN forms and saddles in the DFT code, from a learned potential's search, with the other methods as single points on those structures, scaled to their own lattices. They're at 0 K, with one defect in a small periodic cell. Each activation energy counts from the lowest state in its own cell, so a boundary that binds the mover can have a higher one than the crystal and still carry more. H, B, C, N and O were made to travel only as interstitials. This sort missed its lab check, of activation energies in metals. Differences between guests in one metal were off by 0.41 eV, or 148% of their measured size. Differences between metals' self-diffusion were off by 0.50 eV, or 54% of their measured size. Most guests' measurements are of the triple product, which includes segregation, and were compared with the route's top over the guest in the perfect crystal. The median of three of our higher-energy boundaries stood for a polycrystal. Each was taken in its easiest direction, though a real polycrystal needs the harder ones too."], "members": [{"member": "Cu (fcc)", "r²SCAN": -0.56, "PBEsol": -0.59, "RPBE": -0.43}, {"member": "Mo (bcc)", "r²SCAN": -0.03, "PBEsol": 0.0, "RPBE": 0.01}, {"member": "W (bcc)", "r²SCAN": 0.05, "PBEsol": 0.05, "RPBE": 0.12}], "agreement": {"margin": 0.05, "all methods": {"on_each_member's_sign": {"agree": 1, "disagree": 0, "too_close_to_tell": 2}, "on_each_pair's_order": {"agree": 2, "disagree": 0, "too_close_to_tell": 1}}, "PBEsol against r²SCAN": {"on_each_member's_sign": {"agree": 1, "disagree": 0, "too_close_to_tell": 2}, "on_each_pair's_order": {"agree": 2, "disagree": 0, "too_close_to_tell": 1}, "mean_difference": 0.0, "mean_absolute_difference_as_percent_of_the_mean_size": 9.4, "mean_absolute_difference_in_changes_between_members_as_percent_of_their_mean_size": 9.8}, "RPBE against r²SCAN": {"on_each_member's_sign": {"agree": 1, "disagree": 0, "too_close_to_tell": 2}, "on_each_pair's_order": {"agree": 3, "disagree": 0}, "mean_difference": 0.08, "mean_absolute_difference_as_percent_of_the_mean_size": 37.5, "mean_absolute_difference_in_changes_between_members_as_percent_of_their_mean_size": 14.8}}}, {"quantity": "activation energy of that mover's dilute flux in the easiest direction less the perfect crystal's, in eV (with the segregation energy counted)", "methods_and_checks": ["r²SCAN forms and saddles in the DFT code, from a learned potential's search, with the other methods as single points on those structures, scaled to their own lattices. They're at 0 K, with one defect in a small periodic cell. Each activation energy counts from the lowest state in its own cell, so a boundary that binds the mover can have a higher one than the crystal and still carry more. H, B, C, N and O were made to travel only as interstitials. This sort missed its lab check, of activation energies in metals. Differences between guests in one metal were off by 0.41 eV, or 148% of their measured size. Differences between metals' self-diffusion were off by 0.50 eV, or 54% of their measured size. Most guests' measurements are of the triple product, which includes segregation, and were compared with the route's top over the guest in the perfect crystal. The median of three of our higher-energy boundaries stood for a polycrystal. Each was taken in its easiest direction, though a real polycrystal needs the harder ones too."], "members": [{"member": "Cu (fcc)", "r²SCAN": -1.64, "PBEsol": -1.62, "RPBE": -1.27}, {"member": "Mo (bcc)", "r²SCAN": -1.96, "PBEsol": -1.93, "RPBE": -1.79}, {"member": "W (bcc)", "r²SCAN": -2.66, "PBEsol": -2.51, "RPBE": -2.39}], "agreement": {"margin": 0.05, "all methods": {"on_each_member's_sign": {"agree": 3, "disagree": 0}, "on_each_pair's_order": {"agree": 3, "disagree": 0}}, "PBEsol against r²SCAN": {"on_each_member's_sign": {"agree": 3, "disagree": 0}, "on_each_pair's_order": {"agree": 3, "disagree": 0}, "mean_difference": 0.0667, "mean_absolute_difference_as_percent_of_the_mean_size": 3.2, "mean_absolute_difference_in_changes_between_members_as_percent_of_their_mean_size": 12.7}, "RPBE against r²SCAN": {"on_each_member's_sign": {"agree": 3, "disagree": 0}, "on_each_pair's_order": {"agree": 3, "disagree": 0}, "mean_difference": 0.27, "mean_absolute_difference_as_percent_of_the_mean_size": 12.9, "mean_absolute_difference_in_changes_between_members_as_percent_of_their_mean_size": 19.6}}}]}